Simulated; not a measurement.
{"material": "R-3m SnSb₂Te₄(0001) on Pnma BaBr₂(001)", "family": "junctions of semiconductors and insulators", "design": {"substrate": "BaBr2", "film": "SnSb2Te4", "fit": 1}, "method": "One abrupt interface between two stoichiometric slabs in vacuum, at 0 K, with the film strained to the substrate. Indices are on the axes of each space group's standard setting. Each crystal was relaxed beforehand in r²SCAN+rVV10 in VASP. The learned potential PET-MAD ranked its faces and endings, and with D3 chose the arrangement, and but for magnetic metals and some other magnets set the film's thinning and inner displacements and each slab's far face, which DFT holds as they are. r²SCAN+rVV10 in our DFT code (PAW, 480 eV, dipole correction) relaxed up to 6 Å on each side of the interface, and the same atoms of each slab alone, for up to three pairs of endings. The values are those of the pair with the highest work of separation less the cost of its two cuts, which is the potential's less what the bare slabs gain in DFT. Band edges are those of the unstrained bulk crystals in HSE06, plus any spin–orbit shift from r²SCAN in VASP, lined up by the atoms' potentials in each slab's middle, and followed to the interface along any field there.", "check_against_measurements": {"summary": "The valence offsets were compared with published measurements on 103 pairs, whatever face was measured, and the conduction offsets on 40, many of them derived from measured gaps. They were 0.91 and 0.93 eV off (root mean square). Half of the valence offsets were within 0.38 eV, but 19 missed by over 1 eV, and the worst by 3.9 eV. Sorted afterwards, those with a face that is said to be made neutral by a partly filled plane, or with a warning of a field, did no better than predicting no change, and those with a gap of over 6 eV were about 1.2 eV off. The work and the dipole are unchecked. About a fifth of the library was added after this comparison: most of its magnets, ordered alloys and semimetals, every crystal of over 24 atoms, and those with Pr, Nd or a noble gas.", "properties": {"valence offset": {"bar": "missed, with a mean error in a change of 0.92 eV, against a bar of 0.35 and 1.76 for predicting no change", "least_change_taken_as_resolved": "0.95 eV"}, "conduction offset": {"bar": "missed, with a mean error in a change of 0.70 eV, against a bar of 0.35 and 1.42 for predicting no change", "least_change_taken_as_resolved": "0.95 eV"}}}, "known_limit": "Our DFT code often warns that a k-mesh, which is shifted off Γ, lacks the crystal's symmetry. For 107 bulk crystals with that warning, the HSE06 gaps were within 0.1 eV of VASP's. Its effect on the slabs is untested.", "warnings": ["Spin–orbit coupling may close or invert SnSb₂Te₄'s gap, which these edges don't allow for, so they may be out by a few tenths of an eV.", "Nothing tests how far the two crystals would react in time, or whether this interface could be grown. Other faces, endings or oxygen contents can give very different values."], "substrate": {"formula": "BaBr2", "space_group": "Pnma", "lattice_lengths_A": [8.241, 4.939, 9.924], "face": "(001)", "cells_in_the_ending": 1, "outer_planes_before_relaxing": "Br, Ba at 0.5 Å, Br at 1.0 Å, Br at 2.4 Å", "on_the_relaxed_bare_face": "each element's outermost atom lies at a depth of 0.0 Å for Br and 0.8 Å for Ba", "hse06_gap_eV": 5.19, "r2scan_rvv10_gap_without_spin_orbit_coupling_eV": 4.68, "spin_orbit_coupling_included": true, "bare_ionisation_energy_eV": 6.62, "bare_electron_affinity_eV": 1.43}, "film": {"formula": "SnSb2Te4", "space_group": "R-3m", "lattice_lengths_A": [4.333, 4.333, 42.31], "face": "(0001)", "cells_in_the_ending": 1, "outer_planes_before_relaxing": "Te, Sb at 1.7 Å", "on_the_relaxed_bare_face": "each element's outermost atom lies at a depth of 0.0 Å for Te, 1.7 Å for Sb and 5.7 Å for Sn", "note": "The lattice lengths are the unstrained crystal's, and the bare levels the strained film's.", "hse06_gap_eV": 0.22, "r2scan_rvv10_gap_without_spin_orbit_coupling_eV": 0.43, "spin_orbit_coupling_included": true, "bare_ionisation_energy_eV": 4.62, "bare_electron_affinity_eV": 4.41}, "fit": "8 cells of SnSb₂Te₄(0001) on 3 of BaBr₂(001), with [1-210] along [100], in 122.1 Å² and 184 atoms; the film is strained by −1.3% and −4.9% in the plane and +3.7% along its normal", "values": {"valence_offset_eV": 1.89, "conduction_offset_eV": -3.08, "work_of_separation_J_per_m2": 0.24, "shortest_distance_across_A": 3.44, "interface_dipole_eV": -0.11, "alignment": "straddling (type I), with the lower conduction edge in SnSb₂Te₄ and the higher valence edge in SnSb₂Te₄"}, "standard_errors": {}, "definitions": {"valence_offset_eV": "The film's valence edge less the substrate's.", "conduction_offset_eV": "The film's conduction edge less the substrate's.", "work_of_separation_J_per_m2": "The energy to part the interface into two relaxed slabs, with the film still strained.", "shortest_distance_across_A": "The shortest distance between an atom of the substrate and one of the film.", "interface_dipole_eV": "How far joining raises the film's levels against the substrate's, from where a common vacuum level puts them."}, "search": ["the learned potential PET-MAD, with D3's dispersion, relaxed 32 placings, and has a work of separation of 0.26 J/m² for this one", "BaBr₂ ends, before relaxing and in one cell of its face, in Br, Ba at 0.5 Å, Br at 1.0 Å, Br at 2.4 Å", "SnSb₂Te₄ ends, before relaxing and in one cell of its face, in Te, Sb at 1.7 Å"], "other_endings": [], "bonding": "shortest distance across 3.44 Å (Te–Br, the film's atom first); contacts within 1.17 times their covalent radii and 0.7 Å of both atoms' shortest: Te–Ba 2.5 per nm² at 3.82–4.07 Å", "structure": {"cell_A": [[0.0, 8.241, 0.0], [-14.818, 0.0, 0.0], [0.0, 0.0, 60.48]], "symbols": "Br Ba Br Br Ba Br Br Ba Br Br Ba Br Br Ba Br Br Ba Br Br Ba Br Br Ba Br Br Ba Br Br Ba Br Br Ba Br Br Ba Br Br Ba Br Br Ba Br Br Ba Br Br Ba Br Br Ba Br Br Ba Br Br Ba Br Br Ba Br Br Ba Br Br Ba Br Br Ba Br Br Ba Br Te Sb Te Sn Te Sb Te Te Sb Te Sn Te Sb Te Te Sb Te Sn Te Sb Te Te Sb Te Sn Te Sb Te Te Sb Te Sn Te Sb Te Te Sb Te Sn Te Sb Te Te Sb Te Sn Te Sb Te Te Sb Te Sn Te Sb Te Te Sb Te Sn Te Sb Te Te Sb Te Sn Te Sb Te Te Sb Te Sn Te Sb Te Te Sb Te Sn Te Sb Te Te Sb Te Sn Te Sb Te Te Sb Te Sn Te Sb Te Te Sb Te Sn Te Sb Te Te Sb Te Sn Te Sb Te", "substrate_atoms": 72, "positions_from_the_learned_potential_A": [[-6.18, 8.11, 6.63], [-8.65, 6.22, 7.39], [-8.65, 2.95, 7.4], [-6.18, 5.21, 9.09], [-6.19, 2.0, 9.37], [-8.65, 8.0, 10.06], [-8.64, 3.89, 11.61], [-6.17, 6.17, 12.13], [-6.17, 1.19, 12.61], [-8.64, 7.06, 14.0], [-8.64, 2.07, 14.48], [-6.17, 4.35, 15.0], [-6.17, 0.23, 16.57], [-8.64, 6.19, 17.09], [-8.64, 2.94, 17.57], [-6.17, 5.31, 18.96], [-6.17, 2.05, 19.44], [-8.64, 8.01, 19.96], [-8.64, 3.83, 21.46], [-6.17, 6.11, 22.15], [-6.14, 1.06, 22.48], [-8.67, 7.03, 24.06], [-8.63, 2.02, 24.18], [-6.2, 4.05, 24.75], [-1.24, 8.11, 6.63], [-3.71, 6.22, 7.39], [-3.71, 2.95, 7.4], [-1.24, 5.21, 9.09], [-1.25, 2.0, 9.37], [-3.71, 8.0, 10.06], [-3.7, 3.89, 11.61], [-1.23, 6.17, 12.13], [-1.23, 1.19, 12.61], [-3.7, 7.06, 14.0], [-3.7, 2.07, 14.48], [-1.23, 4.35, 15.0], [-1.23, 0.23, 16.57], [-3.7, 6.19, 17.09], [-3.7, 2.94, 17.57], [-1.23, 5.31, 18.96], [-1.23, 2.05, 19.44], [-3.7, 8.01, 19.96], [-3.71, 3.86, 21.47], [-1.23, 6.18, 22.13], [-1.2, 1.12, 22.52], [-3.7, 7.07, 24.17], [-3.7, 2.09, 24.24], [-1.29, 4.17, 24.69], [-11.12, 8.11, 6.63], [-13.59, 6.22, 7.39], [-13.59, 2.95, 7.4], [-11.12, 5.21, 9.09], [-11.13, 2.0, 9.37], [-13.59, 8.0, 10.06], [-13.58, 3.89, 11.61], [-11.11, 6.17, 12.13], [-11.11, 1.19, 12.61], [-13.58, 7.06, 14.0], [-13.58, 2.07, 14.48], [-11.11, 4.35, 15.0], [-11.11, 0.23, 16.57], [-13.58, 6.19, 17.09], [-13.58, 2.94, 17.57], [-11.11, 5.31, 18.96], [-11.11, 2.05, 19.44], [-13.58, 8.01, 19.96], [-13.6, 3.88, 21.53], [-11.15, 6.14, 22.13], [-11.18, 1.09, 22.5], [-13.58, 7.07, 24.22], [-13.6, 2.12, 24.34], [-11.03, 4.03, 24.69], [-2.96, 2.96, 53.85], [-4.22, 0.91, 52.13], [-1.8, 0.9, 50.09], [-3.07, 2.96, 48.15], [-4.32, 0.9, 46.2], [-1.86, 0.91, 44.16], [-3.12, 2.96, 42.44], [-4.26, 0.9, 39.23], [-1.82, 0.9, 37.51], [-3.06, 2.96, 35.48], [-4.31, 0.9, 33.52], [-1.88, 0.91, 31.61], [-3.19, 2.97, 29.57], [-0.66, 2.91, 27.87], [-14.08, 0.9, 53.85], [-0.52, 7.09, 52.13], [-12.91, 7.08, 50.09], [-14.19, 0.9, 48.15], [-0.62, 7.08, 46.2], [-12.98, 7.09, 44.16], [-14.23, 0.9, 42.44], [-0.56, 7.08, 39.23], [-12.93, 7.09, 37.51], [-14.17, 0.9, 35.48], [-0.6, 7.08, 33.52], [-12.98, 7.06, 31.63], [-14.29, 0.88, 29.55], [-11.86, 0.92, 27.77], [-2.96, 7.08, 53.85], [-4.22, 5.03, 52.13], [-1.8, 5.02, 50.09], [-3.07, 7.08, 48.15], [-4.32, 5.02, 46.2], [-1.86, 5.03, 44.16], [-3.12, 7.08, 42.44], [-4.26, 5.02, 39.23], [-1.82, 5.02, 37.51], [-3.06, 7.08, 35.48], [-4.31, 5.02, 33.52], [-1.92, 5.04, 31.6], [-3.1, 7.06, 29.52], [-0.71, 7.06, 27.79], [-14.08, 5.02, 53.85], [-0.52, 2.97, 52.13], [-12.91, 2.96, 50.09], [-14.19, 5.02, 48.15], [-0.62, 2.96, 46.2], [-12.98, 2.97, 44.16], [-14.23, 5.02, 42.44], [-0.56, 2.96, 39.23], [-12.93, 2.96, 37.51], [-14.17, 5.02, 35.48], [-0.6, 2.96, 33.52], [-13.02, 2.96, 31.61], [-14.24, 5.04, 29.59], [-11.88, 5.08, 27.85], [-10.37, 2.96, 53.85], [-11.63, 0.91, 52.13], [-9.21, 0.9, 50.09], [-10.48, 2.96, 48.15], [-11.73, 0.9, 46.2], [-9.27, 0.91, 44.16], [-10.53, 2.96, 42.44], [-11.67, 0.9, 39.23], [-9.22, 0.9, 37.51], [-10.47, 2.96, 35.48], [-11.72, 0.9, 33.52], [-9.28, 0.92, 31.58], [-10.61, 2.97, 29.51], [-8.19, 2.96, 27.82], [-6.67, 0.9, 53.85], [-7.93, 7.09, 52.13], [-5.5, 7.08, 50.09], [-6.78, 0.9, 48.15], [-8.03, 7.08, 46.2], [-5.57, 7.09, 44.16], [-6.82, 0.9, 42.44], [-7.97, 7.08, 39.23], [-5.52, 7.09, 37.51], [-6.77, 0.9, 35.48], [-8.01, 7.08, 33.52], [-5.61, 7.08, 31.56], [-6.91, 0.89, 29.54], [-4.42, 0.93, 27.8], [-10.37, 7.08, 53.85], [-11.63, 5.03, 52.13], [-9.21, 5.02, 50.09], [-10.48, 7.08, 48.15], [-11.73, 5.02, 46.2], [-9.27, 5.03, 44.16], [-10.53, 7.08, 42.44], [-11.67, 5.02, 39.23], [-9.22, 5.02, 37.51], [-10.47, 7.08, 35.48], [-11.72, 5.02, 33.52], [-9.3, 5.04, 31.55], [-10.55, 7.08, 29.56], [-8.12, 7.07, 27.8], [-6.67, 5.02, 53.85], [-7.93, 2.97, 52.13], [-5.5, 2.96, 50.09], [-6.78, 5.02, 48.15], [-8.03, 2.96, 46.2], [-5.57, 2.97, 44.16], [-6.82, 5.02, 42.44], [-7.97, 2.96, 39.23], [-5.52, 2.96, 37.51], [-6.77, 5.02, 35.48], [-8.01, 2.96, 33.52], [-5.58, 2.96, 31.57], [-6.81, 5.06, 29.54], [-4.36, 5.05, 27.81]], "relaxed_positions_A": [[-6.18, 8.11, 6.63], [-8.65, 6.22, 7.39], [-8.65, 2.95, 7.4], [-6.18, 5.21, 9.09], [-6.19, 2.0, 9.37], [-8.65, 8.0, 10.06], [-8.64, 3.89, 11.61], [-6.17, 6.17, 12.13], [-6.17, 1.19, 12.61], [-8.64, 7.06, 14.0], [-8.64, 2.07, 14.48], [-6.17, 4.35, 15.0], [-6.17, 0.23, 16.57], [-8.64, 6.19, 17.09], [-8.64, 2.94, 17.57], [-6.17, 5.31, 18.96], [-6.17, 2.05, 19.44], [-8.64, 8.01, 19.96], [-8.64, 3.85, 21.45], [-6.16, 6.11, 22.15], [-6.14, 1.07, 22.48], [-8.66, 7.02, 24.08], [-8.64, 2.02, 24.14], [-6.2, 4.04, 24.78], [-1.24, 8.11, 6.63], [-3.71, 6.22, 7.39], [-3.71, 2.95, 7.4], [-1.24, 5.21, 9.09], [-1.25, 2.0, 9.37], [-3.71, 8.0, 10.06], [-3.7, 3.89, 11.61], [-1.23, 6.17, 12.13], [-1.23, 1.19, 12.61], [-3.7, 7.06, 14.0], [-3.7, 2.07, 14.48], [-1.23, 4.35, 15.0], [-1.23, 0.23, 16.57], [-3.7, 6.19, 17.09], [-3.7, 2.94, 17.57], [-1.23, 5.31, 18.96], [-1.23, 2.05, 19.44], [-3.7, 8.01, 19.96], [-3.71, 3.87, 21.47], [-1.24, 6.18, 22.13], [-1.21, 1.11, 22.51], [-3.71, 7.07, 24.19], [-3.71, 2.09, 24.21], [-1.29, 4.17, 24.7], [-11.12, 8.11, 6.63], [-13.59, 6.22, 7.39], [-13.59, 2.95, 7.4], [-11.12, 5.21, 9.09], [-11.13, 2.0, 9.37], [-13.59, 8.0, 10.06], [-13.58, 3.89, 11.61], [-11.11, 6.17, 12.13], [-11.11, 1.19, 12.61], [-13.58, 7.06, 14.0], [-13.58, 2.07, 14.48], [-11.11, 4.35, 15.0], [-11.11, 0.23, 16.57], [-13.58, 6.19, 17.09], [-13.58, 2.94, 17.57], [-11.11, 5.31, 18.96], [-11.11, 2.05, 19.44], [-13.58, 8.01, 19.96], [-13.6, 3.88, 21.51], [-11.15, 6.14, 22.13], [-11.18, 1.08, 22.49], [-13.57, 7.07, 24.23], [-13.6, 2.11, 24.29], [-11.04, 4.02, 24.69], [-2.95, 2.97, 53.84], [-4.21, 0.91, 52.11], [-1.79, 0.91, 50.08], [-3.06, 2.97, 48.13], [-4.31, 0.91, 46.18], [-1.85, 0.91, 44.15], [-3.11, 2.97, 42.43], [-4.25, 0.91, 39.22], [-1.81, 0.91, 37.5], [-3.05, 2.97, 35.46], [-4.3, 0.91, 33.51], [-1.87, 0.91, 31.59], [-3.19, 2.96, 29.56], [-0.67, 2.92, 27.88], [-14.07, 0.91, 53.84], [-0.51, 7.09, 52.11], [-12.9, 7.09, 50.08], [-14.18, 0.91, 48.13], [-0.61, 7.09, 46.18], [-12.97, 7.09, 44.15], [-14.22, 0.9, 42.43], [-0.55, 7.09, 39.22], [-12.92, 7.09, 37.5], [-14.16, 0.91, 35.46], [-0.59, 7.09, 33.51], [-12.98, 7.07, 31.61], [-14.29, 0.88, 29.54], [-11.86, 0.92, 27.77], [-2.95, 7.09, 53.84], [-4.21, 5.03, 52.11], [-1.79, 5.03, 50.08], [-3.06, 7.09, 48.13], [-4.31, 5.03, 46.18], [-1.85, 5.03, 44.15], [-3.11, 7.09, 42.43], [-4.25, 5.03, 39.22], [-1.81, 5.03, 37.5], [-3.05, 7.09, 35.46], [-4.3, 5.03, 33.51], [-1.91, 5.03, 31.57], [-3.1, 7.06, 29.51], [-0.72, 7.06, 27.78], [-14.07, 5.03, 53.84], [-0.51, 2.97, 52.11], [-12.9, 2.97, 50.08], [-14.18, 5.03, 48.13], [-0.61, 2.97, 46.18], [-12.97, 2.97, 44.15], [-14.22, 5.03, 42.43], [-0.55, 2.97, 39.22], [-12.92, 2.97, 37.5], [-14.16, 5.03, 35.46], [-0.59, 2.97, 33.51], [-13.01, 2.95, 31.58], [-14.23, 5.04, 29.59], [-11.87, 5.08, 27.86], [-10.36, 2.97, 53.84], [-11.62, 0.91, 52.11], [-9.2, 0.91, 50.08], [-10.47, 2.97, 48.13], [-11.72, 0.91, 46.18], [-9.26, 0.91, 44.15], [-10.52, 2.97, 42.43], [-11.66, 0.91, 39.22], [-9.21, 0.91, 37.5], [-10.46, 2.97, 35.46], [-11.71, 0.91, 33.51], [-9.28, 0.92, 31.58], [-10.6, 2.97, 29.5], [-8.19, 2.97, 27.82], [-6.66, 0.91, 53.84], [-7.92, 7.09, 52.11], [-5.49, 7.09, 50.08], [-6.77, 0.91, 48.13], [-8.02, 7.09, 46.18], [-5.56, 7.09, 44.15], [-6.81, 0.9, 42.43], [-7.96, 7.09, 39.22], [-5.51, 7.09, 37.5], [-6.76, 0.91, 35.46], [-8.0, 7.09, 33.51], [-5.6, 7.09, 31.54], [-6.91, 0.9, 29.53], [-4.44, 0.92, 27.8], [-10.36, 7.09, 53.84], [-11.62, 5.03, 52.11], [-9.2, 5.03, 50.08], [-10.47, 7.09, 48.13], [-11.72, 5.03, 46.18], [-9.26, 5.03, 44.15], [-10.52, 7.09, 42.43], [-11.66, 5.03, 39.22], [-9.21, 5.03, 37.5], [-10.46, 7.09, 35.46], [-11.71, 5.03, 33.51], [-9.29, 5.03, 31.54], [-10.54, 7.07, 29.57], [-8.13, 7.07, 27.81], [-6.66, 5.03, 53.84], [-7.92, 2.97, 52.11], [-5.49, 2.97, 50.08], [-6.77, 5.03, 48.13], [-8.02, 2.97, 46.18], [-5.56, 2.97, 44.15], [-6.81, 5.03, 42.43], [-7.96, 2.97, 39.22], [-5.51, 2.97, 37.5], [-6.76, 5.03, 35.46], [-8.0, 2.97, 33.51], [-5.58, 2.96, 31.57], [-6.8, 5.06, 29.54], [-4.37, 5.04, 27.8]], "largest_force_eV_per_A": 0.028}, "run_times": ["structure search with the learned potential PET-MAD and D3 (184 atoms): 165 s on 16 vCPUs (Intel Xeon).", "r²SCAN+rVV10 potentials and edges of a bulk crystal in our DFT code, 2 runs (7 to 12 atoms): 6 s each on 16 vCPUs (AMD EPYC).", "HSE06 band edges of a bulk crystal in our DFT code, 2 runs (7 to 12 atoms): 11 s each on 16 vCPUs (AMD EPYC, Intel Xeon).", "r²SCAN+rVV10 relaxation of a slab in our DFT code, 3 runs (72 to 184 atoms): 39 to 708 s each on 16 vCPUs (Intel Xeon).", "r²SCAN+rVV10 single point of a slab in our DFT code, 3 runs (72 to 184 atoms): 104 to 674 s each on 16 vCPUs (Intel Xeon)."]}